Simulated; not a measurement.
{"series": "Pairs of Y on a site of Zr with a defect on a site of Hf in polar Hf0.5Zr0.5O2 with its cations ordered, at the charge 0", "what_changes": "the partner", "about": "These values are gathered from the members' own records, and the series may have further members that aren't given here. A pair of members is compared in the methods that have both. The methods disagree on it if two put it in opposite orders, each by more than any stated margin, and it's otherwise too close to tell if one is within that margin. Signs are counted likewise. A percentage is null where the mean size is within the margin. Agreement between methods doesn't show that they're right.", "quantities": [{"quantity": "the relaxation volume, in Å³", "methods_and_checks": ["Plane-wave PAW DFT, from supercells' stresses, with each method on its own lattice. Against measurements, and as a share of their mean size, HSE06 missed the volumes of 12 dopants in Si, Ge, GaAs and diamond by 20% on average, the pressure shifts of 16 levels in Si, Ge, GaAs and InP by 19%, and the traceless dipoles of 6 defects in Si and diamond by 26%, with every clear sign right. Most of those levels' shifts are largely the band's own. No other host was checked, and so no oxide or nitride."], "members": [{"member": "Ga on a site of Hf", "HSE06": 8.6, "DD-r²SCAN": 8.3, "r²SCAN": 8.6}, {"member": "La on a site of Hf", "HSE06": 20.9, "DD-r²SCAN": 20.7, "r²SCAN": 21.0}, {"member": "Sc on a site of Hf", "HSE06": 10.2, "DD-r²SCAN": 10.2, "r²SCAN": 10.3}, {"member": "Ta on a site of Hf", "HSE06": 3.2, "DD-r²SCAN": 3.0, "r²SCAN": 3.1}, {"member": "W on a site of Hf", "HSE06": 2.3, "DD-r²SCAN": 2.3, "r²SCAN": 2.6}, {"member": "Y on a site of Hf", "HSE06": 17.2, "DD-r²SCAN": 17.2, "r²SCAN": 17.5}], "agreement": {"margin": 0.7, "all methods": {"on_each_member's_sign": {"agree": 6, "disagree": 0}, "on_each_pair's_order": {"agree": 14, "disagree": 0, "too_close_to_tell": 1}}, "DD-r²SCAN against HSE06": {"on_each_member's_sign": {"agree": 6, "disagree": 0}, "on_each_pair's_order": {"agree": 14, "disagree": 0, "too_close_to_tell": 1}, "mean_difference": -0.117, "mean_absolute_difference_as_percent_of_the_mean_size": 1.1, "mean_absolute_difference_in_changes_between_members_as_percent_of_their_mean_size": 1.7}, "r²SCAN against HSE06": {"on_each_member's_sign": {"agree": 6, "disagree": 0}, "on_each_pair's_order": {"agree": 14, "disagree": 0, "too_close_to_tell": 1}, "mean_difference": 0.117, "mean_absolute_difference_as_percent_of_the_mean_size": 1.4, "mean_absolute_difference_in_changes_between_members_as_percent_of_their_mean_size": 2.1}}}]}